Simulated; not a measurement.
{"series": "Paramagnetic pairs with an interstitial O in bixbyite Y₂O₃, at the charge -2", "what_changes": "its partner (a small v is a vacancy)", "about": "These values are gathered from the members' own records, and the series may have further members that aren't given here. A pair of members is compared in the methods that have both. The methods disagree on it if two put it in opposite orders, each by more than any stated margin, and it's otherwise too close to tell if one is within that margin. Signs are counted likewise. A percentage is null where the mean size is within the margin. Agreement between methods doesn't show that they're right.", "quantities": [{"quantity": "the principal hyperfine coupling of ¹⁷O, for the shell and along the axis where it's largest in HSE06, in MHz", "methods_and_checks": ["These are calculated by DFT in VASP, in HSE06, a dielectric-dependent PBE0, r²SCAN and PBEsol, all at HSE06's static structure, with no spin–orbit coupling. Even in the hybrids, a small isotropic part can be off by tens of per cent or more for that reason, as each record's tests on radicals show. Each cell has one k-point. For the same spin density a coupling goes as 1/S. Against measured couplings, HSE06's median error in size was 7% for nuclei other than transition-metal guests' own, which passed our check, and 39% for those, which missed it: d³ and d⁵ ions were too small, and the d⁷ and d⁸ ions of Co, Ni and Cu too large."], "members": [{"member": "Hf_Y, S = 1/2", "note": "on site 2 of Y's 2 kinds (6 O at a mean 2.28 Å in the crystal)", "HSE06": -23.7, "DD-PBE0": -24.4, "r²SCAN": -26.4, "PBEsol": -20.5}, {"member": "Zr_Y, S = 1/2", "note": "on site 2 of Y's 2 kinds (6 O at a mean 2.28 Å in the crystal); a small coupling of Zr is rough", "HSE06": -24.3, "DD-PBE0": -25.0, "r²SCAN": -27.1, "PBEsol": -20.8}], "agreement": {"margin": 1.0, "all methods": {"on_each_member's_sign": {"agree": 2, "disagree": 0}, "on_each_pair's_order": {"agree": 0, "disagree": 0, "too_close_to_tell": 1}}, "DD-PBE0 against HSE06": {"on_each_member's_sign": {"agree": 2, "disagree": 0}, "on_each_pair's_order": {"agree": 0, "disagree": 0, "too_close_to_tell": 1}, "mean_difference": -0.7, "mean_absolute_difference_as_percent_of_the_mean_size": 2.9, "mean_absolute_difference_in_changes_between_members_as_percent_of_their_mean_size": null}, "r²SCAN against HSE06": {"on_each_member's_sign": {"agree": 2, "disagree": 0}, "on_each_pair's_order": {"agree": 0, "disagree": 0, "too_close_to_tell": 1}, "mean_difference": -2.75, "mean_absolute_difference_as_percent_of_the_mean_size": 11.5, "mean_absolute_difference_in_changes_between_members_as_percent_of_their_mean_size": null}, "PBEsol against HSE06": {"on_each_member's_sign": {"agree": 2, "disagree": 0}, "on_each_pair's_order": {"agree": 0, "disagree": 0, "too_close_to_tell": 1}, "mean_difference": 3.35, "mean_absolute_difference_as_percent_of_the_mean_size": 14.0, "mean_absolute_difference_in_changes_between_members_as_percent_of_their_mean_size": null}}}, {"quantity": "the principal hyperfine coupling of ⁸⁹Y, for the shell and along the axis where it's largest in HSE06, in MHz", "methods_and_checks": ["These are calculated by DFT in VASP, in HSE06, a dielectric-dependent PBE0, r²SCAN and PBEsol, all at HSE06's static structure, with no spin–orbit coupling. Even in the hybrids, a small isotropic part can be off by tens of per cent or more for that reason, as each record's tests on radicals show. Each cell has one k-point. For the same spin density a coupling goes as 1/S. Against measured couplings, HSE06's median error in size was 7% for nuclei other than transition-metal guests' own, which passed our check, and 39% for those, which missed it: d³ and d⁵ ions were too small, and the d⁷ and d⁸ ions of Co, Ni and Cu too large."], "members": [{"member": "Hf_Y, S = 1/2", "note": "on site 2 of Y's 2 kinds (6 O at a mean 2.28 Å in the crystal)", "HSE06": -45.4, "DD-PBE0": -45.4, "r²SCAN": -43.1, "PBEsol": -50.7}, {"member": "Zr_Y, S = 1/2", "note": "on site 2 of Y's 2 kinds (6 O at a mean 2.28 Å in the crystal); a small coupling of Zr is rough", "HSE06": -51.0, "DD-PBE0": -51.1, "r²SCAN": -48.6, "PBEsol": -54.9}], "agreement": {"margin": 1.0, "all methods": {"on_each_member's_sign": {"agree": 2, "disagree": 0}, "on_each_pair's_order": {"agree": 1, "disagree": 0}}, "DD-PBE0 against HSE06": {"on_each_member's_sign": {"agree": 2, "disagree": 0}, "on_each_pair's_order": {"agree": 1, "disagree": 0}, "mean_difference": -0.05, "mean_absolute_difference_as_percent_of_the_mean_size": 0.1, "mean_absolute_difference_in_changes_between_members_as_percent_of_their_mean_size": 1.8}, "r²SCAN against HSE06": {"on_each_member's_sign": {"agree": 2, "disagree": 0}, "on_each_pair's_order": {"agree": 1, "disagree": 0}, "mean_difference": 2.35, "mean_absolute_difference_as_percent_of_the_mean_size": 4.9, "mean_absolute_difference_in_changes_between_members_as_percent_of_their_mean_size": 1.8}, "PBEsol against HSE06": {"on_each_member's_sign": {"agree": 2, "disagree": 0}, "on_each_pair's_order": {"agree": 1, "disagree": 0}, "mean_difference": -4.6, "mean_absolute_difference_as_percent_of_the_mean_size": 9.5, "mean_absolute_difference_in_changes_between_members_as_percent_of_their_mean_size": 25.0}}}]}